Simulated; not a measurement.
{"reaction": "Pt(CH3)2(cod) + HCOOH → Pt(HCOO)(CH3)(cod) + CH4", "what": "Protolysis in the gas: the HCOO of HCOOH takes the place of CH3 on Pt, and that leaves with its H.", "abbreviations": {"cod": "1,5-cyclooctadiene, C8H12", "HCOO": "formate"}, "about": "One reaction of two uncharged molecules in the gas. The first is a precursor for atomic layer or chemical vapour deposition, a fragment of one or the product of its earlier exchanges, and the other a co-reactant, etchant, by-product or radical that it may meet. Such reactions run where doses overlap, and are only analogues of those on a surface. The reaction was listed by rule, so the same pair may react faster in another way, and its molecules may never have been made. Each is taken as a monomer, though some, such as BH3 and many of Al's, dimerise. Formulas show which atoms are joined, and no multiple bonds.", "method": {"program": "PySCF 2.15.1, in Gaussian basis sets with density fitting. Elements beyond Kr have scalar-relativistic core potentials, and lighter ones no relativity.", "search": "The learned potential OrbMol-v2 searched each molecule's shapes, conformers and spins. It sought the path from random guesses with the bonds half made, and by drawing the free molecules together, and followed each saddle down on both sides. Isomers of one complex are taken to interconvert freely.", "structures": "The lowest few forms of each molecule and the lowest path's saddles were relaxed in ωB97X-D3(BJ), in def2-TZVP with def2-SVP on C and H. So were that path's intermediates, and the reactants' complex and the deepest one where the potential binds them by over 34 kJ/mol, in one whole spin. That functional also gave the harmonic vibrations (by finite differences), the dipoles, the Mayer bond orders and the Hirshfeld charges, whose free atoms are spherical, spin-restricted Hartree–Fock ones.", "energies": "Single points on those structures in def2-TZVPD, with no counterpoise correction. ωB97M-V is the main method, and each molecule has the spin that is lowest in it. Open shells are unrestricted, and so is a singlet saddle, pair's complex or molecule with a partly filled d shell, where ωB97X-D3(BJ) finds that lower. Those states were tested for stability only in that functional, from which the others start. The d⁰ molecules of Cr, Ru and Os were tested too, unless a doubt says otherwise, but are taken as open shells only where all four functionals prefer that by 8 kJ/mol or more, since exact exchange favours it. Other singlet molecules are restricted and untested. r²SCAN has no exact exchange, and usually puts barriers too low. Spin–orbit coupling is left out, but for the levels of free O, OH and halogen atoms, which are from separate first-order PBE0 runs in our DFT code.", "thermal_terms": "Ideal gases at 1 bar, of rigid rotors with unscaled harmonic vibrations, each in one conformer. The entropy of modes under about 100 cm⁻¹ is damped by Grimme's formula. All the methods share these terms.", "rates": "Transition-state theory from the free reactants over each saddle, with Eckart's tunnelling. That is in series with their meeting, as hard spheres 5 Å across, and with the products' parting, by detailed balance with such a meeting (or for a single product, with its falling apart at kT/h). They're forward rates, in the limit of high pressure, with any complex in a steady state. An error of 10 kJ/mol changes one eightfold at 300 °C. The shared entropies' error can be tenfold too, and isn't in the spread."}, "known_errors": ["Against measurements on small molecules, ωB97M-V missed three of our five marks. Its reaction enthalpies are off by 7 kJ/mol on average (8%) in 27 cases with no transition metal, which passed, and by 20 (24%) in 14 with one, which missed. Its 16 rates of abstraction are off threefold on average, which passed. Its 12 other rates are off twentyfold, and their changes between like cases by 106%, which missed. The worst are its only two of transition metals: Ti(NMe2)4 with NH3 is ten million times too slow, for no known reason, and Fe(CO)4 with H2, which changes spin, 20,000 times too fast. Its 20 activation energies are off by 7 kJ/mol (42%), which missed. In that order CCSD(T), which lacks that Ti case, is off by 6%, 16%, elevenfold, eightfold and 21%. Four more cases have no calculated rate. Nearly all the rates are of silanes and germanes, and none is of Mo, W, Ru, Rh or Ir, nor of an exchange between centres, a silylation, an addition to an oxo or a transfer of O.", "In 47 random cases with a rate, most of them small, a separate search from other random starts gave one over ten times higher in 1 (2%), by 300,000 times, and over ten times lower in 2.", "DFT refines only the potential's lowest saddle for a stage, unless that fails. "], "molecules": {"Pt(CH3)2(cod)": {"spin": "singlet", "reacting_bonds": ["Pt–C 2.06 Å, order 0.93"], "charges_e": ["Pt +0.36"], "dipole_D": 3.82, "symmetry_number": 2}, "HCOOH": {"spin": "singlet", "reacting_bonds": ["H–O 0.97 Å, order 0.95"], "dipole_D": 1.52, "symmetry_number": 1}, "Pt(HCOO)(CH3)(cod)": {"spin": "singlet", "reacting_bonds": ["Pt–O 2.06 Å, order 0.47; summed over that group's 2 donor atoms, 0.59"], "charges_e": ["Pt +0.46"], "dipole_D": 5.87, "symmetry_number": 1}, "CH4": {"spin": "singlet", "reacting_bonds": ["H–C 1.10 Å, order 1.00"], "dipole_D": 0.0, "symmetry_number": 12}}, "reaction_enthalpy_at_298_K_kJ_mol": {"ωB97M-V": -67.1, "PW6B95-D3(BJ)": -70.9, "PBE0-D3(BJ)": -62.8, "r²SCAN-D4": -74.9, "range": "12.1 kJ/mol, 18% of their mean size", "signs": "agree"}, "of_which_zero_point_kJ_mol": -2.9, "reaction_entropy_at_298_K_J_mol_K": -27.9, "ωB97M-V_reaction_free_energy_at_1_bar_kJ_mol": {"100 °C": -56.2, "200 °C": -52.6, "300 °C": -48.9, "400 °C": -45.1}, "paths": [{"whole_spin": "singlet", "tries": 200, "path": "The lowest found. A lower one may exist.", "stages": [{"saddle_between": "the reactants' complex and the products' complex, by descents on the potential, whose saddle is like this one", "imaginary_mode_cm-1": "1024i", "enthalpy_over_the_free_reactants_at_298_K_kJ_mol": {"ωB97M-V": 72.5, "PW6B95-D3(BJ)": 74.2, "PBE0-D3(BJ)": 67.9, "r²SCAN-D4": 57.1, "range": "17.1 kJ/mol, 25% of their mean size", "signs": "agree"}, "of_which_zero_point_kJ_mol": -8.3, "entropy_at_298_K_J_mol_K": -170.0, "parting": ["Pt–C 2.25 Å, order 0.50", "H–O 1.41 Å, order 0.28"], "forming": ["Pt–O 2.76 Å, order 0.17; summed over that group's 2 donor atoms, 0.23", "H–C 1.30 Å, order 0.57"], "charge_on_the_first_reactants_atoms_e": 0.39, "structure_Å": "Pt 0.00 0.00 0.00; C -1.73 0.47 -0.99; H -1.70 1.51 -1.35; H -2.63 0.35 -0.36; H -1.82 -0.20 -1.85; C 1.08 0.47 -1.92; H 2.16 0.29 -2.05; H 0.59 0.61 -2.90; H 0.97 1.44 -1.39; C 1.93 0.17 1.21; H 2.59 0.73 0.53; C 1.70 -1.16 0.93; H 2.20 -1.59 0.05; C 1.06 -2.15 1.87; H 0.79 -3.04 1.28; H 1.80 -2.48 2.63; C -0.21 -1.63 2.57; H -0.86 -2.50 2.79; H 0.03 -1.18 3.55; C -1.02 -0.64 1.75; H -1.98 -1.01 1.39; C -0.83 0.76 1.79; H -1.69 1.38 1.51; C 0.23 1.49 2.58; H 0.31 2.51 2.16; H -0.11 1.62 3.63; C 1.61 0.82 2.55; H 2.38 1.57 2.76; H 1.70 0.06 3.34; O -0.75 -2.59 -0.56; C -0.17 -2.85 -1.63; H -0.35 -3.85 -2.11; O 0.65 -2.10 -2.26; H 0.72 -0.77 -1.80"}], "lowest_complexes_found": [{"what": "the products' complex", "enthalpy_over_the_free_reactants_at_298_K_kJ_mol": {"ωB97M-V": -75.6, "PBE0-D3(BJ)": -71.0, "r²SCAN-D4": -81.8, "range": "10.8 kJ/mol, 14% of their mean size", "signs": "agree"}, "entropy_at_298_K_J_mol_K": -136.3, "parting": ["Pt–C 3.94 Å, order 0.05", "H–O 3.89 Å, order 0.00"], "forming": ["Pt–O 2.06 Å, order 0.47; summed over that group's 2 donor atoms, 0.58", "H–C 1.10 Å, order 0.97"], "charge_on_the_first_reactants_atoms_e": 0.39}, {"what": "the reactants' complex", "enthalpy_over_the_free_reactants_at_298_K_kJ_mol": {"ωB97M-V": -35.8, "PW6B95-D3(BJ)": -33.6, "PBE0-D3(BJ)": -35.6, "r²SCAN-D4": -37.1, "range": "3.5 kJ/mol, 10% of their mean size", "signs": "agree"}, "entropy_at_298_K_J_mol_K": -149.4, "parting": ["Pt–C 2.06 Å, order 0.96", "H–O 0.99 Å, order 0.84"], "forming": ["Pt–O 3.37 Å, order 0.03; summed over that group's 2 donor atoms, 0.05", "H–C 2.60 Å, order 0.00"], "charge_on_the_first_reactants_atoms_e": 0.04}]}], "rates": {"°C": [100, 200, 300, 400], "log10_rate_constant_cm3_per_molecule_and_s": {"ωB97M-V": [-25.2, -23.1, -21.6, -20.6], "PW6B95-D3(BJ)": [-25.5, -23.3, -21.8, -20.7], "PBE0-D3(BJ)": [-24.6, -22.6, -21.2, -20.2], "r²SCAN-D4": [-23.1, -21.4, -20.2, -19.4], "range": [2.4, 1.9, 1.6, 1.3]}, "ωB97M-V_log10_chance_per_collision": [-15.8, -13.7, -12.3, -11.3], "ωB97M-V_limited_at_300_°C_by": "a saddle", "ωB97M-V_tunnelling_factor_at_the_highest_saddle": [2.1, 1.6, 1.3, 1.2]}, "notes_on_the_results": {"doubts": ["A complex didn't converge in PW6B95-D3(BJ)."]}, "run_times": ["search over shapes, conformers and spins, with the learned potential OrbMol-v2, 2 runs (29 atoms): 180 to 193 s each on 16 vCPUs (AMD EPYC).", "ωB97X-D3(BJ) relaxations and vibrations, and single points in four functionals, in PySCF (29 atoms): 2,460 s on 8 vCPUs (AMD EPYC).", "search over shapes, conformers and spins, with the learned potential OrbMol-v2, 2 runs (5 atoms): 9 to 21 s each on 4 vCPUs (AMD EPYC, Intel Xeon).", "ωB97X-D3(BJ) relaxations and vibrations, and single points in four functionals, in PySCF, 2 runs (5 atoms): 15 to 63 s each on 4 vCPUs (AMD EPYC).", "ωB97X-D3(BJ) relaxations and vibrations, and single points in four functionals, in PySCF (29 atoms): 3,245 s on 16 vCPUs (AMD EPYC).", "search for a reaction's path, with the learned potential OrbMol-v2, 2 runs (34 atoms): 2,231 to 3,150 s each on 16 vCPUs (AMD EPYC).", "ωB97X-D3(BJ) saddle search and vibrations, and single points in four functionals, in PySCF (34 atoms): 7,866 s on 16 vCPUs (AMD EPYC).", "ωB97X-D3(BJ) relaxation of a complex, its vibrations, and single points in four functionals, in PySCF, 2 runs (34 atoms): 6,449 to 12,470 s each on 16 vCPUs (AMD EPYC)."]}